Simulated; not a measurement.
{"series": "The cleavage of LiNbO3-type LiNbO3 on (0 1 -1 2), with H between sites", "what_changes": "the coverage", "about": "These values are gathered from the members' own records, and the series may have further members that aren't given here. A pair of members is compared in the methods that have both. The methods disagree on it if two put it in opposite orders, each by more than any stated margin, and it's otherwise too close to tell if one is within that margin. Signs are counted likewise. A percentage is null where the mean size is within the margin. Agreement between methods doesn't show that they're right.", "quantities": [{"quantity": "the change in the relaxed work of separation, in eV for each guest", "methods_and_checks": ["The work of separation is the energy to part the crystal at a cut, per unit area, and so is the sum of the two new faces' energies. The rigid one moves the two sides apart with no atom relaxed, and the traction is its slope with the opening. The relaxed work's change for each guest is the guest's energy on the new face less that in the crystal, which is the segregation energy in Rice and Wang's theory of embrittlement. A negative one weakens the crystal. The number of guests is fixed, as in a fast fracture, and every cell is neutral. r²SCAN relaxed a member in VASP 6.6.1 (a patched build), and any other functional is a single point on its structures, strained to its own lattice but for HSE06 and r²SCAN+rVV10. Values of this sort haven't been checked against measurements."], "members": [{"member": "3.54 per nm²", "note": "From either of two starts, a single point for PBEsol's value kept under half the moments of the state that it repeats, so it may be another magnetic state's. The clean slab's relaxation reaches its held middle, whose bonds changed by up to 2.8% and whose forces reach 1.6 eV/Å. So a thicker slab may give a lower work. The cut's two faces differ, and charge or a field can pass between them through so thin a slab. The work may then depend on its thickness.", "r2SCAN": -0.48, "PBEsol": -0.36, "r2SCAN+rVV10": -0.48, "HSE06": -0.59}, {"member": "7.08 per nm²", "note": "The clean slab's relaxation reaches its held middle, whose bonds changed by up to 2.8% and whose forces reach 1.6 eV/Å. So a thicker slab may give a lower work. The cut's two faces differ, and charge or a field can pass between them through so thin a slab. The work may then depend on its thickness.", "r2SCAN": -0.84, "PBEsol": -0.73, "r2SCAN+rVV10": -0.83, "HSE06": -0.84}], "agreement": {"margin": 0.03, "all methods": {"on_each_member's_sign": {"agree": 2, "disagree": 0}, "on_each_pair's_order": {"agree": 1, "disagree": 0}}, "PBEsol against r2SCAN": {"on_each_member's_sign": {"agree": 2, "disagree": 0}, "on_each_pair's_order": {"agree": 1, "disagree": 0}, "mean_difference": 0.115, "mean_absolute_difference_as_percent_of_the_mean_size": 17.4, "mean_absolute_difference_in_changes_between_members_as_percent_of_their_mean_size": 2.8}, "r2SCAN+rVV10 against r2SCAN": {"on_each_member's_sign": {"agree": 2, "disagree": 0}, "on_each_pair's_order": {"agree": 1, "disagree": 0}, "mean_difference": 0.005, "mean_absolute_difference_as_percent_of_the_mean_size": 0.8, "mean_absolute_difference_in_changes_between_members_as_percent_of_their_mean_size": 2.8}, "HSE06 against r2SCAN": {"on_each_member's_sign": {"agree": 2, "disagree": 0}, "on_each_pair's_order": {"agree": 1, "disagree": 0}, "mean_difference": -0.055, "mean_absolute_difference_as_percent_of_the_mean_size": 8.3, "mean_absolute_difference_in_changes_between_members_as_percent_of_their_mean_size": 30.6}}}, {"quantity": "the change in the peak of the rigid traction, in per cent", "methods_and_checks": ["The work of separation is the energy to part the crystal at a cut, per unit area, and so is the sum of the two new faces' energies. The rigid one moves the two sides apart with no atom relaxed, and the traction is its slope with the opening. The relaxed work's change for each guest is the guest's energy on the new face less that in the crystal, which is the segregation energy in Rice and Wang's theory of embrittlement. A negative one weakens the crystal. The number of guests is fixed, as in a fast fracture, and every cell is neutral. r²SCAN relaxed a member in VASP 6.6.1 (a patched build), and any other functional is a single point on its structures, strained to its own lattice but for HSE06 and r²SCAN+rVV10. Values of this sort haven't been checked against measurements."], "members": [{"member": "3.54 per nm²", "note": "From either of two starts, a single point for PBEsol's value kept under half the moments of the state that it repeats, so it may be another magnetic state's. The clean slab's relaxation reaches its held middle, whose bonds changed by up to 2.8% and whose forces reach 1.6 eV/Å. So a thicker slab may give a lower work. The cut's two faces differ, and charge or a field can pass between them through so thin a slab. The work may then depend on its thickness.", "r2SCAN": -11.2, "PBEsol": -11.2, "r2SCAN+rVV10": -10.6}, {"member": "7.08 per nm²", "note": "The clean slab's relaxation reaches its held middle, whose bonds changed by up to 2.8% and whose forces reach 1.6 eV/Å. So a thicker slab may give a lower work. The cut's two faces differ, and charge or a field can pass between them through so thin a slab. The work may then depend on its thickness.", "r2SCAN": -16.8, "PBEsol": -16.8, "r2SCAN+rVV10": -15.6}], "agreement": {"margin": 1.0, "all methods": {"on_each_member's_sign": {"agree": 2, "disagree": 0}, "on_each_pair's_order": {"agree": 1, "disagree": 0}}, "PBEsol against r2SCAN": {"on_each_member's_sign": {"agree": 2, "disagree": 0}, "on_each_pair's_order": {"agree": 1, "disagree": 0}, "mean_difference": 0.0, "mean_absolute_difference_as_percent_of_the_mean_size": 0.0, "mean_absolute_difference_in_changes_between_members_as_percent_of_their_mean_size": 0.0}, "r2SCAN+rVV10 against r2SCAN": {"on_each_member's_sign": {"agree": 2, "disagree": 0}, "on_each_pair's_order": {"agree": 1, "disagree": 0}, "mean_difference": 0.9, "mean_absolute_difference_as_percent_of_the_mean_size": 6.4, "mean_absolute_difference_in_changes_between_members_as_percent_of_their_mean_size": 10.7}}}]}